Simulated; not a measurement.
{"formula": "Eu3AsSe2", "space_group": "Immm", "property": "band gap", "method": {"name": "HSE06, without phonons or spin–orbit coupling", "program": "dft", "known_error": "In our tests HSE06 and r²SCAN disagreed on which magnets are half-metals, as on Co₂MnSi and Co₂FeSi, and we have no test of one spin's gap against measurement."}, "notes": ["HSE06 exaggerates a metal's splitting of the spins, and can make a half-metal of one that really has no such gap, or no moments.", "The calculation keeps the crystal's symmetry, so it could miss a gap that needs orbitals or charges to order, or atoms to pair.", "The remaining notes are on the crystal's structure and ground state.", "r²SCAN can make the volume of a compound of divalent Eu 5% too small."], "caution": "The crystal's structure or ground state is in some doubt; see the notes after the results.", "structure": {"cell": {"a": 4.274, "b": 6.048, "c": 12.882}, "sites": [["Eu", "2a", 0, 0, 0], ["Eu", "4i", 0, 0, 0.3374], ["As", "2d", 0.5, 0, 0.5], ["Se", "4j", 0.5, 0, 0.1681]], "relaxed_in": "r²SCAN+rVV10", "starting_structure": "a guess, made by putting other elements into another crystal's structure, and relaxing or resizing it with learned potentials"}, "values": {"band_gap_eV": 0.0}, "ground_state": {"method": "r²SCAN+rVV10", "program": "dft", "energy_above_hull_meV_per_atom": 0, "band_gap_eV": 0.0, "magnetic_order": "ferromagnetic"}, "notes_on_the_results": {"notes": ["It is a half-metal in HSE06: the minority spin has a gap of 1.66 eV, with the Fermi level about 0.3 eV above the gap's lower edge.", "In r²SCAN+rVV10 it is a half-metal too.", "The remaining notes are on the crystal's structure and ground state.", "r²SCAN puts europium's filled 4f states too high, which often closes a gap, and then makes its magnetic order unreliable. In that functional the crystal's electrons nearly fill whole bands, so the real one may well be a semiconductor.", "r²SCAN+rVV10 can choose the wrong magnetic order in a metal."]}, "run_times": {"this_property": ["HSE06 single point with band energies, 2 runs (6 atoms, 135 k-points, bands at 8 k-points, spin-polarised): 1.8 to 1.9 min each on 16 vCPUs (Intel Xeon).", "PBEsol+U single point, 2 runs (6 atoms, 16 k-points, spin-polarised): 6 s each on 4 vCPUs (Intel Xeon).", "PBEsol+U search for the lowest filling of the orbitals (6 atoms, 16 k-points, spin-polarised, light settings): 15 s on 4 vCPUs (Intel Xeon).", "Together these used 61 vCPU-minutes."]}}